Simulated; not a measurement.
{"reaction": "WHCl4 + SiH4 → WH2Cl3 + SiH3Cl", "what": "Exchange of ligands in the gas: Cl on W changes places with H on the Si of SiH4.", "about": "One reaction of two uncharged molecules in the gas. The first is a precursor for atomic layer or chemical vapour deposition, a fragment of one or the product of its earlier exchanges, and the other a co-reactant, etchant, by-product or radical that it may meet. Such reactions run where doses overlap, and are only analogues of those on a surface. The reaction was listed by rule, so the same pair may react faster in another way, and its molecules may never have been made. Each is taken as a monomer, though some, such as BH3 and many of Al's, dimerise. Formulas show which atoms are joined, and no multiple bonds.", "method": {"program": "PySCF 2.15.1, in Gaussian basis sets with density fitting. Elements beyond Kr have scalar-relativistic core potentials, and lighter ones no relativity.", "search": "The learned potential OrbMol-v2 searched each molecule's shapes, conformers and spins. It sought the path from random guesses with the bonds half made, and by drawing the free molecules together, and followed each saddle down on both sides. Isomers of one complex are taken to interconvert freely.", "structures": "The lowest few forms of each molecule and the lowest path's saddles were relaxed in ωB97X-D3(BJ), in def2-TZVP with def2-SVP on C and H. So were that path's intermediates, and the reactants' complex and the deepest one where the potential binds them by over 34 kJ/mol, in one whole spin. That functional also gave the harmonic vibrations (by finite differences), the dipoles, the Mayer bond orders and the Hirshfeld charges, whose free atoms are spherical, spin-restricted Hartree–Fock ones. A structure that is marked as repeated is ωB97X-V's instead, as are its vibrations.", "energies": "Single points on those structures in def2-TZVPD, with no counterpoise correction. ωB97M-V is the main method, and each molecule has the spin that is lowest in it. Open shells are unrestricted, and so is a singlet saddle, pair's complex or molecule with a partly filled d shell, where ωB97X-D3(BJ) finds that lower. Those states were tested for stability only in that functional, from which the others start. The d⁰ molecules of Cr, Ru and Os were tested too, unless a doubt says otherwise, but are taken as open shells only where all four functionals prefer that by 8 kJ/mol or more, since exact exchange favours it. Other singlet molecules are restricted and untested. r²SCAN has no exact exchange, and usually puts barriers too low. Spin–orbit coupling is left out, but for the levels of free O, OH and halogen atoms, which are from separate first-order PBE0 runs in our DFT code.", "CCSD(T)": "On restricted Hartree–Fock orbitals with a frozen core, in def2-TZVPP, plus MP2's change on going to def2-QZVPP. It isn't extrapolated to a complete basis. Transition metals' outer s and p shells, and the d shells of Ga to Br and In to I, are correlated in these valence bases with no counterpoise correction, which overbinds their saddles and complexes (by up to 26 kJ/mol, or 39%, in a few tests in MP2).", "thermal_terms": "Ideal gases at 1 bar, of rigid rotors with unscaled harmonic vibrations, each in one conformer. The entropy of modes under about 100 cm⁻¹ is damped by Grimme's formula. All the methods share these terms.", "rates": "Transition-state theory from the free reactants over each saddle, with Eckart's tunnelling. That is in series with their meeting, as hard spheres 5 Å across, and with the products' parting, by detailed balance with such a meeting (or for a single product, with its falling apart at kT/h). They're forward rates, in the limit of high pressure, with any complex in a steady state. An error of 10 kJ/mol changes one eightfold at 300 °C. The shared entropies' error can be tenfold too, and isn't in the spread."}, "known_errors": ["Against measurements on small molecules, ωB97M-V missed three of our five marks. Its reaction enthalpies are off by 7 kJ/mol on average (8%) in 27 cases with no transition metal, which passed, and by 20 (24%) in 14 with one, which missed. Its 16 rates of abstraction are off threefold on average, which passed. Its 12 other rates are off twentyfold, and their changes between like cases by 106%, which missed. The worst are its only two of transition metals: Ti(NMe2)4 with NH3 is ten million times too slow, for no known reason, and Fe(CO)4 with H2, which changes spin, 20,000 times too fast. Its 20 activation energies are off by 7 kJ/mol (42%), which missed. In that order CCSD(T), which lacks that Ti case, is off by 6%, 16%, elevenfold, eightfold and 21%. Four more cases have no calculated rate. Nearly all the rates are of silanes and germanes, and none is of Mo, W, Ru, Rh or Ir, nor of an exchange between centres, a silylation, an addition to an oxo or a transfer of O.", "In 47 random cases with a rate, most of them small, a separate search from other random starts gave one over ten times higher in 1 (2%), by 300,000 times, and over ten times lower in 2.", "DFT refines only the potential's lowest saddle for a stage, unless that fails. "], "molecules": {"WHCl4": {"spin": "doublet", "reacting_bonds": ["W–Cl 2.25 Å, order 1.18"], "charges_e": ["W +0.49"], "dipole_D": 1.07, "symmetry_number": 1}, "SiH4": {"spin": "singlet", "reacting_bonds": ["Si–H 1.48 Å, order 0.96"], "charges_e": ["Si +0.29"], "dipole_D": 0.0, "symmetry_number": 12}, "WH2Cl3": {"spin": "doublet", "reacting_bonds": ["W–H 1.67 Å, order 0.92"], "charges_e": ["W +0.44"], "dipole_D": 0.57, "symmetry_number": 1}, "SiH3Cl": {"spin": "singlet", "reacting_bonds": ["Si–Cl 2.05 Å, order 1.13"], "charges_e": ["Si +0.34"], "dipole_D": 1.34, "symmetry_number": 3}}, "reaction_enthalpy_at_298_K_kJ_mol": {"ωB97M-V": -15.4, "PW6B95-D3(BJ)": -3.9, "PBE0-D3(BJ)": -8.2, "r²SCAN-D4": -0.9, "CCSD(T)": -13.1, "range": "14.5 kJ/mol, 175% of their mean size", "signs": "too near zero to tell"}, "of_which_zero_point_kJ_mol": 0.5, "reaction_entropy_at_298_K_J_mol_K": 27.2, "ωB97M-V_reaction_free_energy_at_1_bar_kJ_mol": {"100 °C": -25.6, "200 °C": -28.4, "300 °C": -31.1, "400 °C": -33.9}, "paths": [{"whole_spin": "doublet", "tries": 192, "path": "The lowest found. A lower one may exist.", "stages": [{"repeated": "So it was repeated in ωB97X-V, which gave any structure and vibrations here. ", "saddle_between": "the reactants' complex and the products' complex, by descents in DFT", "imaginary_mode_cm-1": "205i", "enthalpy_over_the_free_reactants_at_298_K_kJ_mol": {"ωB97M-V": 37.6, "PW6B95-D3(BJ)": 34.2, "PBE0-D3(BJ)": 32.5, "r²SCAN-D4": 40.4, "CCSD(T)": 38.9, "range": "7.9 kJ/mol, 22% of their mean size", "signs": "agree"}, "of_which_zero_point_kJ_mol": 7.2, "entropy_at_298_K_J_mol_K": -157.4, "parting": ["W–Cl 2.48 Å, order 0.59", "Si–H 1.80 Å, order 0.33"], "forming": ["W–H 1.74 Å, order 0.58", "Si–Cl 2.40 Å, order 0.58"], "other_bonds_between_the_two": ["W–Si 3.07 Å, order 0.23", "Cl–Si 2.99 Å, order 0.12"], "charge_on_the_first_reactants_atoms_e": -0.05, "spin_on_them": 0.99, "structure_Å": "W 0.00 0.00 0.00; Cl 0.93 2.12 0.27; Cl -2.12 0.74 -0.17; Cl -0.04 -1.43 -1.75; Cl 2.30 -0.80 0.48; H -0.39 -1.35 0.92; Si 1.72 0.33 2.52; H 0.88 1.34 3.20; H 3.07 0.93 2.44; H 0.13 0.03 1.74; H 1.67 -0.94 3.28"}]}], "rates": {"°C": [100, 200, 300, 400], "log10_rate_constant_cm3_per_molecule_and_s": {"ωB97M-V": [-19.9, -18.6, -17.7, -17.0], "PW6B95-D3(BJ)": [-19.4, -18.2, -17.4, -16.8], "PBE0-D3(BJ)": [-19.2, -18.0, -17.2, -16.6], "r²SCAN-D4": [-20.3, -18.9, -17.9, -17.3], "CCSD(T)": [-20.1, -18.7, -17.8, -17.1], "range": [1.1, 0.9, 0.7, 0.7]}, "ωB97M-V_log10_chance_per_collision": [-10.5, -9.2, -8.4, -7.8], "ωB97M-V_limited_at_300_°C_by": "a saddle", "ωB97M-V_tunnelling_factor_at_the_highest_saddle": [1.0, 1.0, 1.0, 1.0]}, "doubts": ["An open 5d shell has strong spin–orbit coupling, which is left out, and can move these energies by tens of kJ/mol.", "Some of these results are doubtful; see the notes after them."], "notes_on_the_results": {"doubts": ["WH2Cl3 has an imaginary mode, of 80i cm⁻¹, which is counted as real. A lower structure may lie near."]}, "run_times": ["search over shapes, conformers and spins, with the learned potential OrbMol-v2, 4 runs (5 to 6 atoms): 12 to 18 s each on 4 vCPUs (AMD EPYC, Intel Xeon).", "ωB97X-D3(BJ) relaxations and vibrations, and single points in four functionals, in PySCF, 3 runs (6 atoms): 802 to 1,281 s each on 16 vCPUs (AMD EPYC).", "ωB97X-D3(BJ) relaxations and vibrations, and single points in four functionals, in PySCF, 2 runs (5 atoms): 24 to 37 s each on 4 vCPUs (AMD EPYC).", "search for a reaction's path, with the learned potential OrbMol-v2, 2 runs (11 atoms): 288 to 599 s each on 16 vCPUs (AMD EPYC).", "ωB97X-D3(BJ) saddle search and vibrations, and single points in four functionals, in PySCF (11 atoms): 4,857 s on 8 vCPUs (AMD EPYC).", "ωB97X-V saddle search and vibrations, and single points in four functionals, in PySCF (11 atoms): 4,137 s on 32 vCPUs (AMD EPYC).", "CCSD(T) in a triple-zeta basis, and MP2 in that and a quadruple-zeta one, in PySCF (11 atoms): 6,950 s on 32 vCPUs (Intel Xeon).", "CCSD(T) in a triple-zeta basis, and MP2 in that and a quadruple-zeta one, in PySCF (6 atoms): 2,013 s on 16 vCPUs (AMD EPYC).", "CCSD(T) in a triple-zeta basis, and MP2 in that and a quadruple-zeta one, in PySCF, 2 runs (5 atoms): 24 to 38 s each on 4 vCPUs (AMD EPYC).", "search for forms with the ligands in other places, with the learned potential OrbMol-v2 (6 atoms): 30 s on 4 vCPUs (Intel Xeon).", "CCSD(T) in a triple-zeta basis, and MP2 in that and a quadruple-zeta one, in PySCF (6 atoms): 2,038 s on 8 vCPUs (AMD EPYC)."]}